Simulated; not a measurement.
{"property": "how strain changes a point defect's energies", "host": "silicon", "formula": "Si", "defect": "C on a site of Si paired with In on a site of Si", "symbol": "C_Si–In_Si", "method": "Plane-wave PAW DFT, in a supercell of 256 sites with one k-point away from Γ, Gaussian smearing of 0.01 eV and no symmetry, at 0 K and without vibrations, dispersion or spin–orbit coupling. Each charge starts from its own lowest site, structure and spin, which a search of many sites, rebonded shapes and random moves had found in r²SCAN and HSE06, without strain and with an older build. HSE06 relaxed the atoms to 0.005 eV/Å without strain, and to 0.01 at each strain of the series. DD-r²SCAN and r²SCAN each moved the atoms again, without strain. Each method has its own lattice and elastic constants, and its cutoff's middle is 390 eV in HSE06, 450 eV in DD-r²SCAN and 450 eV in r²SCAN. DD-r²SCAN is a dielectric-dependent global hybrid on r²SCAN, whose 8.5% of exact exchange is the inverse of r²SCAN's optical permittivity. G₀W₀ gives only the slope of the host's gap, on r²SCAN's orbitals and lattice and among 6×6×6 k-points, and warned that its gap or screening isn't converged. Each relaxed cell was searched for lower electronic states, with an open shell's net spin held. A strained one starts from the unstrained structure and magnetic order, so another form may come lower under strain. Dipoles come from the stress less the perfect supercell's, averaged over the defect's own symmetry. Charged formation energies have Kumagai and Oba's correction, with r²SCAN's static permittivity and its slope in the strain. Their dipoles take the band edge's own slope, in place of the program's estimated offset.", "known_error": "Against measurements, and as a share of their mean size, HSE06 missed the volumes of 12 dopants in Si, Ge, GaAs and diamond by 20% on average, the pressure shifts of 16 levels in Si, Ge, GaAs and InP by 19%, and the traceless dipoles of 6 defects in Si and diamond by 26%, with every clear sign right. Most of those levels' shifts are largely the band's own. No other host was checked, and so no oxide or nitride.", "definitions": "Strain and stress are positive in tension. The conventional cell's a lies along x and its b in the plane of x and y, and tensors are listed as xx, yy, zz, yz, xz and xy. The elastic dipole is minus the formation energy's slope in the strain, with the atoms' chemical potentials fixed. The relaxation volume is that energy's slope in the pressure, where 1 Å³ is 6.24 meV/GPa. It's the crystal's change of volume at a fixed number of sites. An atom's listed neighbours are only its nearest, and may leave out bonds that are over about a tenth longer. A charged defect's values depend on where its electrons go, and have the Fermi level tied to the valence band's top unless they name the conduction band. Where a strain splits either edge, dipoles and slopes take its mean, while the series takes the highest valence state and the lowest conduction one. Under biaxial strain the crystal is a film on the named plane with a free face, and under uniaxial stress a bar along the named direction with free sides, both by linear elasticity. Planes or directions that are alike in HSE06 are listed apart where another method tells them apart. They may be alike only by chance. Otherwise that method's state has less symmetry, or a slight distortion was averaged away in HSE06, and then which of them is singled out is arbitrary. Slopes are for the printed orientation under each equivalent plane or direction. The series takes at each sign the one that lowers the energy most, as if the defect could turn. Each charge is oriented and turned by itself, so the difference of two charges' printed slopes needn't be a level's.", "notes": [], "host_crystal": {"space_group": "Fd-3m", "a_b_c_Å": {"HSE06": [5.439, 5.439, 5.439], "DD-r²SCAN": [5.438, 5.438, 5.438], "r²SCAN": [5.444, 5.444, 5.444]}, "volume_per_atom_Å3": {"HSE06": 20.11, "DD-r²SCAN": 20.1, "r²SCAN": 20.17}, "bulk_modulus_GPa": {"HSE06": 98, "DD-r²SCAN": 99, "r²SCAN": 97}, "elastic_constants_in_HSE06_GPa": {"C11": 169, "C12": 63, "C44": 81}, "band_gap_eV": {"HSE06": 1.14, "DD-r²SCAN": 1.13, "r²SCAN": 0.77}, "gap_under_pressure_meV_per_GPa": {"HSE06": -17.8, "DD-r²SCAN": -17.0, "r²SCAN": -17.7, "G₀W₀": -15.4}, "dipole_to_add_per_unit_charge_for_the_conduction_band_in_HSE06_eV": [-1.7, -1.7, -1.7, 0.0, 0.0, 0.0]}, "states": [{"charge": 0, "net_spin_μB": 1, "structure_in_HSE06": {"point_group_within_0.04_Å": "m", "in_words": "One In has 1 C at 2.27 Å and 3 Si at 2.57 to 2.68 Å, and lies 0.36 Å from a site of Si, which in the perfect crystal has 4 neighbours at a mean 2.35 Å. One C has 3 Si at 1.95 Å and 1 In at 2.27 Å, and lies 0.27 Å from a site of Si, which in the perfect crystal has 4 neighbours at a mean 2.35 Å. The host's other largest moves are Si by 0.34 Å, Si by 0.34 Å and Si by 0.34 Å. The largest moments, in μB, are 0.19 on Si and 0.12 on In.", "nearest_atoms_Å": ["C -0.65 0.65 0.68", "In 0.65 -0.65 -0.68", "Si 0.61 1.71 1.72", "Si -1.71 -0.61 1.72", "Si -1.70 1.70 -0.59", "Si -0.56 -2.31 -2.22", "Si 2.31 0.56 -2.22", "Si 2.31 -2.31 0.59"]}, "Bader_charges_and_volumes_in_HSE06": "In +0.60 e and 22.2 Å³; C -2.37 e and 18.9 Å³", "elastic_dipole_eV": {"HSE06": [-6.6, -6.6, -9.4, 3.5, -3.5, 0.0], "DD-r²SCAN": [-6.6, -6.6, -9.4, 3.5, -3.5, 0.2], "r²SCAN": [-6.4, -6.4, -9.1, 3.5, -3.5, 0.3]}, "relaxation_volume_Å3": {"HSE06": -12.3, "DD-r²SCAN": -12.1, "r²SCAN": -12.1}, "slopes_of_the_formation_energy": {"meV_per_%_of_biaxial_strain": {"(0 0 1)": {"HSE06": 62, "DD-r²SCAN": 63, "r²SCAN": 62}, "(0 1 0), (1 0 0)": {"HSE06": 111, "DD-r²SCAN": 111, "r²SCAN": 108}}, "meV_per_%_of_strain_under_uniaxial_stress": {"[1 1 0]": {"HSE06": 28, "DD-r²SCAN": 27, "r²SCAN": 26}, "[1 -1 0]": {"HSE06": 29, "DD-r²SCAN": 31, "r²SCAN": 32}, "[1 0 -1], [0 1 1]": {"HSE06": 14, "DD-r²SCAN": 14, "r²SCAN": 13}, "[1 0 1], [0 1 -1]": {"HSE06": 89, "DD-r²SCAN": 90, "r²SCAN": 88}}}}, {"charge": -1, "net_spin_μB": 0, "structure_in_HSE06": {"point_group_within_0.04_Å": "3m", "in_words": "One In has 1 C at 2.30 Å and 3 Si at 2.56 Å, and lies 0.33 Å from a site of Si, which in the perfect crystal has 4 neighbours at a mean 2.35 Å. One C has 3 Si at 1.94 Å and 1 In at 2.30 Å, and lies 0.27 Å from a site of Si, which in the perfect crystal has 4 neighbours at a mean 2.35 Å. The host's other largest moves are Si by 0.34 Å, Si by 0.34 Å and Si by 0.34 Å.", "nearest_atoms_Å": ["C -0.67 0.66 0.67", "In 0.67 -0.66 -0.67", "Si 0.60 1.71 1.71", "Si -1.71 1.71 -0.60", "Si -1.71 -0.60 1.71", "Si -0.59 -2.24 -2.25", "Si 2.25 0.59 -2.25", "Si 2.25 -2.24 0.59"]}, "Bader_charges_and_volumes_in_HSE06": "In +0.58 e and 21.8 Å³; C -2.40 e and 19.0 Å³", "elastic_dipole_eV": {"HSE06": [-7.9, -7.9, -7.9, 0.9, -0.9, -0.9], "DD-r²SCAN": [-7.8, -7.8, -7.8, 0.8, -0.8, -0.8], "r²SCAN": [-7.6, -7.6, -7.6, 0.8, -0.8, -0.8]}, "relaxation_volume_Å3": {"HSE06": -12.9, "DD-r²SCAN": -12.6, "r²SCAN": -12.6}, "relaxation_volume_with_the_Fermi_level_at_the_conduction_band_Å3": {"HSE06": -10.0, "DD-r²SCAN": -9.9, "r²SCAN": -9.8}, "slopes_of_the_formation_energy": {"meV_per_%_of_biaxial_strain": {"(0 0 1), (0 1 0), (1 0 0)": {"HSE06": 99, "DD-r²SCAN": 99, "r²SCAN": 96}}, "meV_per_%_of_strain_under_uniaxial_stress": {"[1 1 0], [1 0 1], [0 1 -1]": {"HSE06": 56, "DD-r²SCAN": 55, "r²SCAN": 54}, "[1 -1 0], [1 0 -1], [0 1 1]": {"HSE06": 37, "DD-r²SCAN": 37, "r²SCAN": 36}}}}], "levels": [{"transition": "(0/-1)", "notes": ["In r²SCAN it lies outside the gap."], "above_the_valence_band_eV": {"HSE06": 0.09, "DD-r²SCAN": 0.1, "r²SCAN": -0.02}, "growth_of_its_distance_from_the_valence_band_meV_per_GPa": {"HSE06": -4, "DD-r²SCAN": -3, "r²SCAN": -3}, "growth_of_its_distance_from_the_conduction_band_meV_per_GPa": {"HSE06": -14, "DD-r²SCAN": -14, "r²SCAN": -15}}], "agreement_of_the_methods": "Each of the defect's volumes and slopes has 3 methods. Of the 13 that aren't close to zero, they agree on every sign, and their range is a median 3% of the largest size.", "series_in_HSE06": {"hydrostatic_pressure": {"volume_change_%": [-1.5, 0.0, 1.5], "pressure_GPa": [1.52, 0.0, -1.42], "band_gap_eV": [1.109, 1.136, 1.162], "charge_0": {"change_in_formation_energy_meV": [-116, 0, 109], "mean_distance_from_In_to_its_1_nearest_C_Å": [2.261, 2.273, 2.285], "mean_distance_from_C_to_its_3_nearest_Si_Å": [1.938, 1.949, 1.959]}, "charge_-1": {"change_in_formation_energy_meV": [-122, 0, 115], "mean_distance_from_In_to_its_1_nearest_C_Å": [2.288, 2.302, 2.315], "mean_distance_from_C_to_its_3_nearest_Si_Å": [1.931, 1.94, 1.949]}, "(0/-1)_above_the_valence_band_eV": [0.08, 0.086, 0.092]}, "biaxial_strain_on_(0 0 1)_unless_another_is_named": {"strain_%": [-2.0, -1.0, 0.0, 1.0, 2.0], "stress_GPa": [-3.92, -1.9, 0.0, 1.8, 3.49], "volume_change_per_unit_strain": 1.26, "band_gap_eV": [0.89, 1.015, 1.136, 0.965, 0.799], "rise_of_the_valence_top_beyond_its_mean_slope_meV": [97, 46, 0, 86, 169], "what_spin–orbit_coupling_would_add_to_that_rise_meV": [0, 0, 0, -14, -16], "charge_0": {"plane": ["(0 1 0)", "(0 1 0)", null, "(0 0 1)", "(0 0 1)"], "change_in_formation_energy_meV": [-302, -140, 0, 54, 95], "mean_distance_from_In_to_its_1_nearest_C_Å": [2.253, 2.263, 2.273, 2.283, 2.294], "mean_distance_from_C_to_its_3_nearest_Si_Å": [1.931, 1.94, 1.949, 1.956, 1.965]}, "charge_-1": {"change_in_formation_energy_meV": [-310, -149, 0, 10, 14], "mean_distance_from_In_to_its_1_nearest_C_Å": [2.279, 2.29, 2.302, 2.313, 2.325], "mean_distance_from_C_to_its_3_nearest_Si_Å": [1.923, 1.931, 1.94, 1.948, 1.956]}, "(0/-1)_above_the_valence_band_eV": [0.078, 0.077, 0.086, 0.042, 0.005]}, "uniaxial_stress_along_[1 1 0]_unless_another_is_named": {"strain_%": [-1.0, 0.0, 1.0], "stress_GPa": [-1.76, 0.0, 1.7], "volume_change_per_unit_strain": 0.59, "band_gap_eV": [1.027, 1.136, 1.048], "rise_of_the_valence_top_beyond_its_mean_slope_meV": [74, 0, 40], "what_spin–orbit_coupling_would_add_to_that_rise_meV": [-13, 0, -5], "charge_0": {"direction": ["[1 0 1]", null, "[1 0 -1]"], "change_in_formation_energy_meV": [-116, 0, 13], "mean_distance_from_In_to_its_1_nearest_C_Å": [2.271, 2.273, 2.28], "mean_distance_from_C_to_its_3_nearest_Si_Å": [1.943, 1.949, 1.951]}, "charge_-1": {"direction": ["[1 1 0]", null, "[1 -1 0]"], "change_in_formation_energy_meV": [-131, 0, -4], "mean_distance_from_In_to_its_1_nearest_C_Å": [2.299, 2.302, 2.309], "mean_distance_from_C_to_its_3_nearest_Si_Å": [1.935, 1.94, 1.943]}, "(0/-1)_above_the_valence_band_eV": [0.071, 0.086, 0.069]}}, "run_times": ["HSE06 relaxation and search for lower states of the perfect supercell, in the DFT code (256 atoms): 30 s on one H200.", "HSE06 relaxation and search for lower states, in the DFT code, 2 runs (256 atoms): 39 to 68 s each on one H100.", "HSE06 relaxations and searches for lower states under strain of the perfect supercell, in the DFT code, 3 runs (256 atoms): 59 to 105 s each on one H100.", "HSE06 relaxations and searches for lower states under strain of the perfect supercell, in the DFT code, 4 runs (256 atoms): 56 to 65 s each on one H200.", "HSE06 relaxations and searches for lower states under strain, in the DFT code, 2 runs (256 atoms): 277 to 295 s each on one H100.", "DD-r²SCAN relaxation and search for lower states of the perfect supercell, in the DFT code (256 atoms): 47 s on one H200.", "DD-r²SCAN relaxation and search for lower states, in the DFT code, 2 runs (256 atoms): 51 to 58 s each on one H100.", "r²SCAN relaxation and search for lower states of the perfect supercell, in the DFT code (256 atoms): 158 s on 16 vCPUs (AMD EPYC).", "r²SCAN relaxation and search for lower states, in the DFT code, 2 runs (256 atoms): 825 to 1,358 s each on 16 vCPUs (Intel Xeon)."]}